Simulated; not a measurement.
{"series": "Adsorption of NiCp2 on monoclinic HfO₂(-111)", "what_changes": "how the surface is ended", "about": "These values are gathered from the members' own records, and the series may have further members that aren't given here. A pair of members is compared in the methods that have both. The methods disagree on it if two put it in opposite orders, each by more than any stated margin, and it's otherwise too close to tell if one is within that margin. Signs are counted likewise. A percentage is null where the mean size is within the margin. Agreement between methods doesn't show that they're right.", "quantities": [{"quantity": "adsorption energy, in eV", "methods_and_checks": ["Plane-wave PAW DFT, with one adsorbate in a periodic slab's cell. A learned potential proposed the poses, r²SCAN+rVV10 relaxed the best, and the other functionals took its lowest structure, which they relaxed again on metals and left as it was elsewhere, so another form may be lower in them. Each value is for the lowest structure found in which the adsorbate stays whole, counted from the clean slab and the free adsorbate, and is negative for binding. A member that reacted in every start, or in effect in its lowest structure, is missing. Reactions weren't searched for and no barrier was calculated, so a member with no remark on a lower product may be only metastable too. Members can also differ in their cell, as each one's coverage shows, and unlike surfaces in their slab's thickness and in how fully they're ended."], "members": [{"member": "bare monoclinic HfO₂(-111)", "note": "0.8 per nm²; C partly bonded to the surface's Hf at 2.93 Å; its class is unchecked against measurements", "r²SCAN+rVV10": -1.05, "rev-vdW-DF2": -0.84, "RPBE-D3": -0.82, "HSE06-D3": -1.12, "ωB97M-V": -1.11}, {"member": "fluorinated monoclinic HfO₂(-111), with 18.3 F per nm²", "note": "0.8 per nm²; no bond to the surface, with 1 Hf–F bond of the slab opened; counted from a metastable form of the clean slab; its class is unchecked against measurements", "r²SCAN+rVV10": -0.71, "rev-vdW-DF2": -0.55, "RPBE-D3": -0.52, "HSE06-D3": -0.75, "ωB97M-V": -0.7}, {"member": "hydroxylated monoclinic HfO₂(-111), with 2.3 terminal OH and 2.3 bridging OH per nm²", "note": "0.8 per nm²; C bonded to the surface's Hf at 2.79 Å; its class is unchecked against measurements", "r²SCAN+rVV10": -0.92, "rev-vdW-DF2": -0.71, "RPBE-D3": -0.73, "HSE06-D3": -0.97, "ωB97M-V": -0.95}], "agreement": {"margin": 0.05, "all methods": {"on_each_member's_sign": {"agree": 3, "disagree": 0}, "on_each_pair's_order": {"agree": 3, "disagree": 0}}, "rev-vdW-DF2 against r²SCAN+rVV10": {"on_each_member's_sign": {"agree": 3, "disagree": 0}, "on_each_pair's_order": {"agree": 3, "disagree": 0}, "mean_difference": 0.193, "mean_absolute_difference_as_percent_of_the_mean_size": 21.6, "mean_absolute_difference_in_changes_between_members_as_percent_of_their_mean_size": 14.7}, "RPBE-D3 against r²SCAN+rVV10": {"on_each_member's_sign": {"agree": 3, "disagree": 0}, "on_each_pair's_order": {"agree": 3, "disagree": 0}, "mean_difference": 0.203, "mean_absolute_difference_as_percent_of_the_mean_size": 22.8, "mean_absolute_difference_in_changes_between_members_as_percent_of_their_mean_size": 11.8}, "HSE06-D3 against r²SCAN+rVV10": {"on_each_member's_sign": {"agree": 3, "disagree": 0}, "on_each_pair's_order": {"agree": 3, "disagree": 0}, "mean_difference": -0.0533, "mean_absolute_difference_as_percent_of_the_mean_size": 6.0, "mean_absolute_difference_in_changes_between_members_as_percent_of_their_mean_size": 8.8}, "ωB97M-V against r²SCAN+rVV10": {"on_each_member's_sign": {"agree": 3, "disagree": 0}, "on_each_pair's_order": {"agree": 3, "disagree": 0}, "mean_difference": -0.0267, "mean_absolute_difference_as_percent_of_the_mean_size": 3.7, "mean_absolute_difference_in_changes_between_members_as_percent_of_their_mean_size": 20.6}}}]}